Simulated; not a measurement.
{"series": "Ordered monolayers: R = benzyl; bare Al(111); 4.15 molecules per nm²", "what_changes": "the head", "about": "These values are gathered from the members' own records, and the series may have further members that aren't given here. A pair of members is compared in the methods that have both. The methods disagree on it if two put it in opposite orders, each by more than any stated margin, and it's otherwise too close to tell if one is within that margin. Signs are counted likewise. A percentage is null where the mean size is within the margin. Agreement between methods doesn't show that they're right.", "quantities": [{"quantity": "the energy of the equation, per molecule, in eV", "methods_and_checks": ["Plane-wave PAW DFT in VASP 6.6.1, at 0 K with no vibrations. rev-vdW-DF2 relaxed the structures, and r²SCAN+rVV10, optB88-vdW and BEEF-vdW are single points on those. This slab is thin: in single points with six more planes, three layers bound 0.05 to 0.14 eV (3 to 4%) more weakly, and their changes of work function were up to 0.1 eV (8%) more negative. These calculations missed our marks against measured monolayers, as their changes of work function are off by 69 to 87%, mostly too negative, and their energies are unchecked. A second, harder search of 55 random layers found a packing over 0.1 eV lower for 3 of them, by up to 0.3 eV (16%). It moved their changes of work function, which depend strongly on the packing, by about 0.14 eV (12%) on average, and by up to 1.6 eV."], "members": [{"member": "R–COOH → RCOO* + ½ H₂", "rev-vdW-DF2": -2.13, "r²SCAN+rVV10": -2.18, "optB88-vdW": -2.43, "BEEF-vdW": -1.76}, {"member": "R–PO(OH)₂ → RPO₃H* + ½ H₂", "rev-vdW-DF2": -2.76, "r²SCAN+rVV10": -2.78, "optB88-vdW": -3.1, "BEEF-vdW": -2.38}, {"member": "R–SH → RS* + ½ H₂", "rev-vdW-DF2": -1.56, "r²SCAN+rVV10": -1.53, "optB88-vdW": -1.74, "BEEF-vdW": -1.31}], "agreement": {"margin": 0.1, "all methods": {"on_each_member's_sign": {"agree": 3, "disagree": 0}, "on_each_pair's_order": {"agree": 3, "disagree": 0}}, "r²SCAN+rVV10 against rev-vdW-DF2": {"on_each_member's_sign": {"agree": 3, "disagree": 0}, "on_each_pair's_order": {"agree": 3, "disagree": 0}, "mean_difference": -0.0133, "mean_absolute_difference_as_percent_of_the_mean_size": 1.6, "mean_absolute_difference_in_changes_between_members_as_percent_of_their_mean_size": 6.7}, "optB88-vdW against rev-vdW-DF2": {"on_each_member's_sign": {"agree": 3, "disagree": 0}, "on_each_pair's_order": {"agree": 3, "disagree": 0}, "mean_difference": -0.273, "mean_absolute_difference_as_percent_of_the_mean_size": 12.7, "mean_absolute_difference_in_changes_between_members_as_percent_of_their_mean_size": 13.3}, "BEEF-vdW against rev-vdW-DF2": {"on_each_member's_sign": {"agree": 3, "disagree": 0}, "on_each_pair's_order": {"agree": 3, "disagree": 0}, "mean_difference": 0.333, "mean_absolute_difference_as_percent_of_the_mean_size": 15.5, "mean_absolute_difference_in_changes_between_members_as_percent_of_their_mean_size": 10.8}}}, {"quantity": "the change of work function, in eV", "methods_and_checks": ["Plane-wave PAW DFT in VASP 6.6.1, at 0 K with no vibrations. rev-vdW-DF2 relaxed the structures, and r²SCAN+rVV10, optB88-vdW and BEEF-vdW are single points on those. This slab is thin: in single points with six more planes, three layers bound 0.05 to 0.14 eV (3 to 4%) more weakly, and their changes of work function were up to 0.1 eV (8%) more negative. These calculations missed our marks against measured monolayers, as their changes of work function are off by 69 to 87%, mostly too negative, and their energies are unchecked. A second, harder search of 55 random layers found a packing over 0.1 eV lower for 3 of them, by up to 0.3 eV (16%). It moved their changes of work function, which depend strongly on the packing, by about 0.14 eV (12%) on average, and by up to 1.6 eV."], "members": [{"member": "R–COOH → RCOO* + ½ H₂", "rev-vdW-DF2": -1.24, "r²SCAN+rVV10": -1.37, "optB88-vdW": -1.2, "BEEF-vdW": -1.17}, {"member": "R–PO(OH)₂ → RPO₃H* + ½ H₂", "rev-vdW-DF2": -1.61, "r²SCAN+rVV10": -1.72, "optB88-vdW": -1.58, "BEEF-vdW": -1.55}, {"member": "R–SH → RS* + ½ H₂", "rev-vdW-DF2": -0.75, "r²SCAN+rVV10": -0.83, "optB88-vdW": -0.7, "BEEF-vdW": -0.69}], "agreement": {"margin": 0.3, "all methods": {"on_each_member's_sign": {"agree": 3, "disagree": 0}, "on_each_pair's_order": {"agree": 3, "disagree": 0}}, "r²SCAN+rVV10 against rev-vdW-DF2": {"on_each_member's_sign": {"agree": 3, "disagree": 0}, "on_each_pair's_order": {"agree": 3, "disagree": 0}, "mean_difference": -0.107, "mean_absolute_difference_as_percent_of_the_mean_size": 8.9, "mean_absolute_difference_in_changes_between_members_as_percent_of_their_mean_size": 5.8}, "optB88-vdW against rev-vdW-DF2": {"on_each_member's_sign": {"agree": 3, "disagree": 0}, "on_each_pair's_order": {"agree": 3, "disagree": 0}, "mean_difference": 0.04, "mean_absolute_difference_as_percent_of_the_mean_size": 3.3, "mean_absolute_difference_in_changes_between_members_as_percent_of_their_mean_size": 2.3}, "BEEF-vdW against rev-vdW-DF2": {"on_each_member's_sign": {"agree": 3, "disagree": 0}, "on_each_pair's_order": {"agree": 3, "disagree": 0}, "mean_difference": 0.0633, "mean_absolute_difference_as_percent_of_the_mean_size": 5.3, "mean_absolute_difference_in_changes_between_members_as_percent_of_their_mean_size": 1.2}}}]}